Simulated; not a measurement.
{"material": "P6₃/mmc AuSn(10-11) on I4₁/amd TbAsO₄(100)", "family": "metals on semiconductors and insulators", "design": {"substrate": "TbAsO4", "film": "AuSn", "fit": 1}, "method": "One abrupt interface between two stoichiometric slabs in vacuum, at 0 K, with the film strained to the substrate. Indices are on the axes of each space group's standard setting. Each crystal was relaxed beforehand in r²SCAN+rVV10 in VASP. The learned potential PET-MAD ranked its faces and endings, and with D3 chose the arrangement, and but for magnetic metals and some other magnets set the film's thinning and inner displacements and each slab's far face, which DFT holds as they are. r²SCAN+rVV10 in our DFT code (PAW, 480 eV, dipole correction) relaxed up to 6 Å on each side of the interface, and the same atoms of each slab alone, for up to three pairs of endings. The values are those of the pair with the highest work of separation less the cost of its two cuts, which is the potential's less what the bare slabs gain in DFT. That pair's bare film is then compared, by its shape, with a table, made once beforehand, of the substrates that this library's calculations relaxed for the same cut of its face. Here the most like of them lies clearly above the lowest in a cell that tiles this one, of those with no more paired anions. So the film is also started from that lowest slab, strained to fit, and relaxed and run in the same way as the search's. It ends 0.09 J/m² lower, so the work of separation, the film's bare levels and the dipole are that film's. Band edges are those of the unstrained bulk crystals in HSE06, plus any spin–orbit shift, lined up by the atoms' potentials in each slab's middle, and followed to the interface along any field there. The spin–orbit shifts of TbAsO₄ are from r²SCAN in VASP.", "check_against_measurements": {"summary": "The barriers were compared with published measurements on 249 pairs, whatever face was measured and with a pair's two barriers related by its measured gap, and were 0.45 eV off for electrons and 0.53 for holes (root mean square), with the largest misses on wide gaps. Their differences between two substrates under one metal beat predicting none, though for electrons only narrowly without the gaps of over 5 eV, but those between two metals on one substrate didn't: they were 0.44 eV off against 0.38, though 70% of those measured at 0.2 eV or more had the right sign. The works were compared with those of 62 pairs, mostly from liquid drops on ceramics or glass and then raised by 28% (the median by which the solid metals' calculated surface energies exceed their liquids' measured surface tensions), and were 0.76 J/m² too high on average, most of all on nitrides, SiC and diamond, and their differences were worse than predicting none (1.04 against 0.54 J/m²). The dipole is unchecked. Where two metals' barriers were calculated to differ by 0.65 eV or more, the measured difference was typically a third of that, so a ranking of metals is the calculation's, and may not hold in real contacts. The 25 electron barriers that were calculated at 0.6 eV or less, with 1.5 eV or more for holes, were 0.5 eV too low on average. About a fifth of the library was added after this comparison: most of its magnets, ordered alloys and semimetals, every crystal of over 24 atoms, and those with Pr, Nd or a noble gas. Eleven electron barriers with those metals, seven of them Cr's, were then 0.77 eV off, or 0.43 without Cr on BN, which was 2.2 eV too low. Three more were stopped unfinished.", "properties": {"electron barrier": {"bar": "missed, with an error in a change of substrate of 0.63 eV, against a bar of 0.40 and 1.31 for predicting no change", "least_change_taken_as_resolved": "0.65 eV"}, "hole barrier": {"bar": "missed, with an error in a change of substrate of 0.80 eV, against a bar of 0.40 and 1.71 for predicting no change", "least_change_taken_as_resolved": "0.8 eV"}}, "failed": {"a barrier's change between two metals on one substrate": "an error of 0.44 eV, against a bar of 0.40 and 0.38 for predicting no change", "work of separation": "an error in a change of 1.04 J/m², against a bar of 0.45 and 0.54 for predicting no change"}}, "known_limit": "Against measurements of liquid metals on crystals with a gap, this method's works of separation did worse than predicting no change. They are those of ideal, clean faces, and can be many times the measured ones, above all on diamond, SiC and nitrides. Where our DFT code holds a lanthanide's 4f shell in the core, it uses pslibrary's PAW files with an added f projector. That projector was set by agreement with VASP, so a repeat in VASP isn't wholly independent. Our DFT code often warns that a k-mesh, which is shifted off Γ, lacks the crystal's symmetry. For 107 bulk crystals with that warning, the HSE06 gaps were within 0.1 eV of VASP's. Its effect on the slabs is untested.", "warnings": ["The 4f electrons of Tb are held in the core, as for a trivalent atom, by pslibrary's PAW files with an added f projector that was set by agreement with VASP.", "Nothing tests how far the two crystals would react in time, or whether this interface could be grown. Other faces, endings or oxygen contents can give very different values."], "caution": "Some of these results are doubtful; see the notes after them.", "substrate": {"formula": "TbAsO4", "space_group": "I4_1/amd", "lattice_lengths_A": [7.066, 7.066, 6.319], "face": "(100)", "cells_in_the_ending": 1, "outer_planes_before_relaxing": "O₂, Tb₂As₂O₄ at 1.3 Å, O₂ at 2.6 Å", "on_the_relaxed_bare_face": "each element's outermost atom lies at a depth of 0.0 Å for O, 1.2 Å for As and 1.3 Å for Tb", "hse06_gap_eV": 6.0, "r2scan_rvv10_gap_without_spin_orbit_coupling_eV": 4.71, "spin_orbit_coupling_included": true, "bare_ionisation_energy_eV": 9.03, "bare_electron_affinity_eV": 3.03}, "film": {"formula": "AuSn", "space_group": "P6_3/mmc", "lattice_lengths_A": [4.334, 4.334, 5.586], "face": "(10-11)", "cells_in_the_ending": 1, "outer_planes_before_relaxing": "Au, AuSn at 1.4 Å, Sn at 1.8 Å", "on_the_relaxed_bare_face": "each element's outermost atom lies at a depth of 0.0 Å for Sn and 0.9 Å for Au", "note": "The lattice lengths are the unstrained crystal's, and the bare levels the strained film's.", "bare_work_function_eV": 4.34}, "fit": "3 cells of AuSn(10-11) on 2 of TbAsO₄(100), with [01-1-1] along [01-1], in 89.3 Å² and 192 atoms; the film is strained by +5.0% and −2.8% in the plane and −0.9% along its normal", "values": {"electron_barrier_eV": 1.42, "hole_barrier_eV": 4.57, "work_of_separation_J_per_m2": null, "shortest_distance_across_A": 2.29, "interface_dipole_eV": null}, "standard_errors": {"electron_barrier_eV": 0.07, "hole_barrier_eV": 0.07, "work_of_separation_J_per_m2": null, "shortest_distance_across_A": 0.01, "interface_dipole_eV": null}, "definitions": {"electron_barrier_eV": "The substrate's conduction edge less the Fermi level.", "hole_barrier_eV": "The Fermi level less the substrate's valence edge.", "work_of_separation_J_per_m2": "The energy to part the interface into two relaxed slabs, with the film still strained.", "shortest_distance_across_A": "The shortest distance between an atom of the substrate and one of the film.", "interface_dipole_eV": "How far joining raises the film's levels against the substrate's, from where a common vacuum level puts them.", "standard_errors": "Rough allowances for tied endings or joined cells, a field in a slab, charge in r²SCAN's bands or a semimetal's gap on the k-mesh. They aren't statistical, and leave out the method's own error."}, "search": ["TbAsO₄ ends, before relaxing and in one cell of its face, in O₂, Tb₂As₂O₄ at 1.3 Å, O₂ at 2.6 Å", "AuSn ends, before relaxing and in one cell of its face, in Au, AuSn at 1.4 Å, Sn at 1.8 Å", "the potential has no spin, and was given Y in place of Tb"], "other_endings": ["with AuSn ending in AuSn, Sn at 0.5 Å, Au at 1.8 Å, the search's own cells rank 0.03 J/m² behind in the same DFT, and that pair was taken no further", "another pair of endings ties with the first, in this ranking or in the potential's alone, so its values could have come first"], "bonding": "shortest distance across 2.29 Å (Sn–O, the film's atom first); contacts within 1.17 times their covalent radii and 0.7 Å of both atoms' shortest: Sn–O 1.1 per nm² at 2.29 Å, Au–Tb 1.1 per nm² at 3.29 Å, Sn–Tb 1.1 per nm² at 3.75 Å", "structure": {"cell_A": [[6.319, 7.066, 0.0], [-6.319, 7.066, 0.0], [0.0, 0.0, 46.08]], "symbols": "O O Tb Tb As As O O O O O O O O Tb Tb As As O O O O O O O O Tb Tb As As O O O O O O O O Tb Tb As As O O O O O O O O Tb Tb As As O O O O O O O O Tb Tb As As O O O O O O O O Tb Tb As As O O O O O O O O Tb Tb As As O O O O O O O O Tb Tb As As O O O O O O O O Tb Tb As As O O O O O O O O Tb Tb As As O O O O O O O O Tb Tb As As O O O O O O Sn Au Sn Au Sn Au Sn Au Sn Au Sn Au Sn Au Sn Au Sn Au Sn Au Sn Au Sn Au Sn Au Sn Au Sn Au Sn Au Sn Au Sn Au Sn Au Sn Au Sn Au Sn Au Sn Au Sn Au", "substrate_atoms": 144, "positions_from_the_learned_potential_A": [[-1.17, 10.6, 6.74], [-0.41, 7.07, 6.74], [-4.82, 7.07, 8.07], [-3.08, 10.6, 8.07], [0.0, 3.53, 7.92], [-1.58, 7.07, 7.92], [1.16, 2.27, 7.91], [-2.74, 8.32, 7.92], [1.16, 4.79, 7.91], [3.58, 5.81, 7.92], [-0.56, 7.07, 9.3], [-1.02, 10.6, 9.3], [-4.28, 7.06, 10.25], [2.69, 3.54, 10.25], [-1.56, 10.6, 11.51], [6.3, 7.07, 11.51], [-3.16, 7.07, 11.52], [1.58, 3.53, 11.53], [4.25, 5.78, 11.53], [0.49, 4.82, 11.53], [-2.08, 8.35, 11.53], [0.49, 2.25, 11.53], [2.68, 3.53, 12.8], [-4.26, 7.07, 12.8], [-1.1, 10.6, 13.76], [-0.48, 7.07, 13.76], [1.58, 7.07, 15.05], [3.16, 3.53, 15.05], [0.0, 3.53, 15.05], [-1.58, 7.07, 15.05], [1.1, 2.25, 15.05], [-2.68, 8.35, 15.05], [1.1, 4.82, 15.05], [3.64, 5.78, 15.05], [-0.48, 7.07, 16.34], [-1.1, 10.6, 16.34], [2.06, 7.07, 17.29], [2.68, 3.53, 17.29], [-1.58, 10.6, 18.58], [0.0, 0.0, 18.58], [-3.16, 7.07, 18.58], [1.58, 3.53, 18.58], [4.26, 5.78, 18.58], [0.48, 4.82, 18.58], [-2.06, 8.35, 18.58], [0.48, 2.25, 18.58], [2.68, 3.53, 19.87], [-4.26, 7.07, 19.87], [-1.1, 10.6, 20.83], [-0.48, 7.07, 20.83], [1.59, 7.07, 22.07], [3.15, 3.53, 22.08], [0.0, 3.53, 22.09], [-1.57, 7.06, 22.11], [1.09, 2.25, 22.12], [-2.66, 8.35, 22.13], [1.09, 4.82, 22.11], [3.65, 5.78, 22.11], [-0.46, 7.06, 23.39], [-1.1, 10.61, 23.4], [2.11, 7.05, 24.33], [2.63, 3.56, 24.34], [-1.65, 10.59, 25.57], [-6.25, 7.07, 25.53], [-3.13, 7.06, 25.6], [1.58, 3.53, 25.68], [4.32, 5.8, 25.7], [0.44, 4.8, 25.71], [-2.02, 8.33, 25.58], [0.44, 2.27, 25.66], [2.72, 3.5, 26.91], [2.04, 7.1, 26.86], [-1.17, 3.53, 6.74], [5.91, 7.07, 6.74], [1.49, 7.07, 8.07], [-3.08, 3.53, 8.07], [0.0, 10.6, 7.92], [4.73, 7.07, 7.92], [1.16, 9.34, 7.91], [3.58, 8.32, 7.92], [1.16, 11.86, 7.91], [-2.74, 5.81, 7.92], [5.76, 7.07, 9.3], [-1.02, 3.53, 9.3], [2.04, 7.06, 10.25], [2.69, 10.6, 10.25], [-1.56, 3.53, 11.51], [-0.02, 7.07, 11.51], [3.16, 7.07, 11.52], [1.58, 10.6, 11.53], [-2.07, 5.78, 11.53], [0.49, 11.88, 11.53], [4.24, 8.35, 11.53], [0.49, 9.31, 11.53], [2.68, 10.6, 12.8], [2.06, 7.07, 12.8], [-1.1, 3.53, 13.76], [5.84, 7.07, 13.76], [-4.74, 7.07, 15.05], [-3.16, 3.53, 15.05], [0.0, 10.6, 15.05], [4.74, 7.07, 15.05], [1.1, 9.31, 15.05], [3.64, 8.35, 15.05], [1.1, 11.89, 15.05], [-2.68, 5.78, 15.05], [5.84, 7.07, 16.34], [-1.1, 3.53, 16.34], [-4.26, 7.07, 17.29], [2.68, 10.6, 17.29], [-1.58, 3.53, 18.58], [0.0, 7.07, 18.58], [3.16, 7.07, 18.58], [1.58, 10.6, 18.58], [-2.06, 5.78, 18.58], [0.48, 11.89, 18.58], [4.26, 8.35, 18.58], [0.48, 9.31, 18.58], [2.68, 10.6, 19.87], [2.06, 7.07, 19.87], [-1.1, 3.53, 20.83], [5.84, 7.07, 20.83], [-4.73, 7.07, 22.06], [3.15, 10.6, 22.08], [-0.0, 10.6, 22.1], [4.74, 7.07, 22.09], [1.09, 9.32, 22.13], [3.65, 8.36, 22.12], [1.09, 11.89, 22.11], [-2.66, 5.78, 22.12], [5.84, 7.06, 23.38], [-1.1, 3.54, 23.38], [-4.22, 7.04, 24.3], [2.64, 10.62, 24.37], [-1.6, 3.54, 25.53], [0.05, 7.06, 25.58], [3.19, 7.07, 25.63], [1.56, 10.6, 25.69], [-2.01, 5.79, 25.64], [0.44, 11.86, 25.74], [4.31, 8.34, 25.66], [0.44, 9.33, 25.7], [2.73, 10.58, 26.92], [-4.28, 7.06, 26.82], [-3.27, 5.43, 39.34], [0.94, 10.56, 39.06], [3.04, 8.85, 38.89], [-5.37, 6.29, 37.62], [0.97, 10.86, 36.27], [3.07, 8.92, 36.06], [0.96, 6.96, 35.82], [-3.25, 4.36, 34.49], [3.02, 8.86, 33.18], [-3.25, 6.85, 33.01], [0.96, 11.94, 32.72], [0.89, 9.33, 31.32], [-3.23, 6.52, 30.26], [0.91, 11.8, 29.88], [3.01, 10.12, 29.21], [-5.44, 7.42, 28.89], [0.95, 5.43, 39.34], [-1.16, 3.5, 39.06], [0.94, 1.79, 38.89], [-1.16, 6.29, 37.62], [-1.14, 3.8, 36.27], [0.96, 1.86, 36.06], [5.17, 6.96, 35.82], [0.96, 4.36, 34.49], [1.04, 1.75, 33.21], [0.96, 6.9, 33.02], [-1.13, 4.97, 32.66], [-1.09, 2.42, 31.54], [0.91, 6.52, 30.29], [-1.17, 4.71, 29.65], [0.92, 2.94, 29.5], [-1.11, 7.44, 28.72], [-1.16, 12.5, 39.34], [3.05, 3.5, 39.06], [-1.17, 8.85, 38.89], [3.05, 6.29, 37.62], [3.07, 3.8, 36.27], [-1.15, 8.92, 36.06], [-3.26, 6.96, 35.82], [-1.14, 11.43, 34.49], [-1.18, 8.84, 33.18], [5.17, 6.93, 33.06], [3.07, 4.9, 32.74], [-3.23, 9.32, 31.3], [5.16, 6.65, 30.37], [3.06, 4.75, 29.92], [-1.16, 10.01, 29.41], [3.1, 7.46, 28.98]], "relaxed_positions_A": [[-1.17, 10.6, 6.74], [-0.41, 7.07, 6.74], [-4.82, 7.07, 8.07], [-3.08, 10.6, 8.07], [0.0, 3.53, 7.92], [-1.58, 7.07, 7.92], [1.16, 2.27, 7.91], [-2.74, 8.32, 7.92], [1.16, 4.79, 7.91], [3.58, 5.81, 7.92], [-0.56, 7.07, 9.3], [-1.02, 10.6, 9.3], [-4.28, 7.06, 10.25], [2.69, 3.54, 10.25], [-1.56, 10.6, 11.51], [6.3, 7.07, 11.51], [-3.16, 7.07, 11.52], [1.58, 3.53, 11.53], [4.25, 5.78, 11.53], [0.49, 4.82, 11.53], [-2.08, 8.35, 11.53], [0.49, 2.25, 11.53], [2.68, 3.53, 12.8], [-4.26, 7.07, 12.8], [-1.1, 10.6, 13.76], [-0.48, 7.07, 13.76], [1.58, 7.07, 15.05], [3.16, 3.53, 15.05], [0.0, 3.53, 15.05], [-1.58, 7.07, 15.05], [1.1, 2.25, 15.05], [-2.68, 8.35, 15.05], [1.1, 4.82, 15.05], [3.64, 5.78, 15.05], [-0.48, 7.07, 16.34], [-1.1, 10.6, 16.34], [2.06, 7.07, 17.29], [2.68, 3.53, 17.29], [-1.58, 10.6, 18.58], [0.0, 0.0, 18.58], [-3.16, 7.07, 18.58], [1.58, 3.53, 18.58], [4.26, 5.78, 18.58], [0.48, 4.82, 18.58], [-2.06, 8.35, 18.58], [0.48, 2.25, 18.58], [2.68, 3.53, 19.87], [-4.26, 7.07, 19.87], [-1.1, 10.6, 20.83], [-0.48, 7.07, 20.83], [1.59, 7.07, 22.11], [3.15, 3.53, 22.12], [-0.0, 3.53, 22.1], [-1.56, 7.07, 22.12], [1.09, 2.25, 22.11], [-2.66, 8.35, 22.12], [1.09, 4.82, 22.1], [3.65, 5.78, 22.1], [-0.45, 7.05, 23.39], [-1.1, 10.61, 23.4], [2.12, 7.06, 24.34], [2.65, 3.57, 24.35], [-1.63, 10.59, 25.63], [-6.25, 7.07, 25.61], [-3.13, 7.06, 25.62], [1.6, 3.54, 25.69], [4.32, 5.8, 25.71], [0.46, 4.8, 25.71], [-2.02, 8.34, 25.55], [0.45, 2.27, 25.64], [2.72, 3.49, 26.92], [2.04, 7.08, 26.89], [-1.17, 3.53, 6.74], [5.91, 7.07, 6.74], [1.49, 7.07, 8.07], [-3.08, 3.53, 8.07], [0.0, 10.6, 7.92], [4.73, 7.07, 7.92], [1.16, 9.34, 7.91], [3.58, 8.32, 7.92], [1.16, 11.86, 7.91], [-2.74, 5.81, 7.92], [5.76, 7.07, 9.3], [-1.02, 3.53, 9.3], [2.04, 7.06, 10.25], [2.69, 10.6, 10.25], [-1.56, 3.53, 11.51], [-0.02, 7.07, 11.51], [3.16, 7.07, 11.52], [1.58, 10.6, 11.53], [-2.07, 5.78, 11.53], [0.49, 11.88, 11.53], [4.24, 8.35, 11.53], [0.49, 9.31, 11.53], [2.68, 10.6, 12.8], [2.06, 7.07, 12.8], [-1.1, 3.53, 13.76], [5.84, 7.07, 13.76], [-4.74, 7.07, 15.05], [-3.16, 3.53, 15.05], [0.0, 10.6, 15.05], [4.74, 7.07, 15.05], [1.1, 9.31, 15.05], [3.64, 8.35, 15.05], [1.1, 11.89, 15.05], [-2.68, 5.78, 15.05], [5.84, 7.07, 16.34], [-1.1, 3.53, 16.34], [-4.26, 7.07, 17.29], [2.68, 10.6, 17.29], [-1.58, 3.53, 18.58], [0.0, 7.07, 18.58], [3.16, 7.07, 18.58], [1.58, 10.6, 18.58], [-2.06, 5.78, 18.58], [0.48, 11.89, 18.58], [4.26, 8.35, 18.58], [0.48, 9.31, 18.58], [2.68, 10.6, 19.87], [2.06, 7.07, 19.87], [-1.1, 3.53, 20.83], [5.84, 7.07, 20.83], [-4.73, 7.07, 22.1], [3.15, 10.6, 22.11], [-0.01, 10.6, 22.11], [4.74, 7.07, 22.11], [1.09, 9.32, 22.12], [3.66, 8.36, 22.11], [1.09, 11.88, 22.11], [-2.66, 5.78, 22.11], [5.85, 7.06, 23.39], [-1.11, 3.54, 23.39], [-4.23, 7.04, 24.31], [2.65, 10.62, 24.36], [-1.58, 3.54, 25.59], [0.05, 7.07, 25.64], [3.19, 7.07, 25.67], [1.57, 10.6, 25.68], [-2.01, 5.79, 25.63], [0.45, 11.87, 25.73], [4.31, 8.34, 25.68], [0.46, 9.33, 25.68], [2.74, 10.59, 26.91], [-4.26, 7.05, 26.85], [-3.3, 5.48, 39.34], [0.91, 10.61, 39.06], [3.01, 8.9, 38.9], [-5.4, 6.34, 37.63], [0.93, 10.91, 36.27], [3.03, 8.97, 36.07], [0.92, 7.01, 35.83], [-3.28, 4.41, 34.49], [2.99, 8.9, 33.16], [-3.3, 6.86, 32.99], [0.92, 11.94, 32.74], [0.79, 9.3, 31.3], [-3.27, 6.52, 30.22], [0.91, 11.76, 29.88], [2.98, 10.16, 29.14], [-5.52, 7.39, 28.91], [0.91, 5.48, 39.34], [-1.2, 3.55, 39.06], [0.9, 1.83, 38.9], [-1.19, 6.34, 37.63], [-1.17, 3.85, 36.27], [0.93, 1.91, 36.07], [5.13, 7.01, 35.83], [0.93, 4.41, 34.49], [1.01, 1.79, 33.2], [0.96, 6.91, 33.0], [-1.17, 4.96, 32.67], [-1.1, 2.4, 31.49], [0.87, 6.51, 30.25], [-1.21, 4.7, 29.64], [0.86, 2.93, 29.42], [-1.15, 7.41, 28.69], [-1.19, 12.55, 39.34], [3.01, 3.55, 39.06], [-1.2, 8.9, 38.9], [3.02, 6.34, 37.63], [3.04, 3.85, 36.27], [-1.18, 8.97, 36.07], [-3.29, 7.01, 35.83], [-1.18, 11.48, 34.49], [-1.22, 8.83, 33.22], [5.13, 6.95, 33.03], [3.04, 4.89, 32.76], [-3.23, 9.29, 31.22], [5.13, 6.5, 30.34], [3.0, 4.73, 29.9], [-1.18, 10.0, 29.31], [3.08, 7.52, 29.08]], "largest_force_eV_per_A": 0.016}, "notes_on_the_results": {"warnings": ["Alone, the slab of AuSn has rearranged, moving an atom of Sn by 3.1 Å. Its bare levels are that slab's, and the work is measured against it.", "The joined cell is the search's own, and wasn't started again from the lower bare film, so it may not be the lowest. A lower one would have a higher work, and could have another line-up and dipole.", "The comparison with measurements had each search's own bare slabs and joined cell, so it doesn't test a work that is found this way."], "why_null": "Values of work_of_separation_J_per_m2 and interface_dipole_eV that aren't known to be sound are left out."}, "run_times": ["structure search with the learned potential PET-MAD and D3 (192 atoms): 686 s on 16 vCPUs (AMD EPYC).", "r²SCAN+rVV10 potentials and edges of a bulk crystal in our DFT code (12 atoms): 10 s on 16 vCPUs (AMD EPYC).", "HSE06 band edges of a bulk crystal in our DFT code (12 atoms): 72 s on 16 vCPUs (AMD EPYC).", "r²SCAN+rVV10 relaxation of a slab in our DFT code, 5 runs (48 to 192 atoms): 72 to 1,052 s each on 16 vCPUs (AMD EPYC, Intel Xeon).", "r²SCAN+rVV10 single point of a slab in our DFT code, 2 runs (192 atoms): 224 to 349 s each on 60 vCPUs (AMD EPYC, Intel Xeon).", "r²SCAN+rVV10 single point of a slab in our DFT code, 3 runs (48 to 144 atoms): 60 to 109 s each on 16 vCPUs (AMD EPYC).", "r²SCAN+rVV10 relaxation of the film that starts from the table's slab in our DFT code (48 atoms): 74 s on 16 vCPUs (Intel Xeon).", "r²SCAN+rVV10 single point of the film that starts from the table's slab in our DFT code (48 atoms): 127 s on 16 vCPUs (Intel Xeon).", "HSE06 band edges of TbAsO₄, at listed points and over the zone, in our DFT code (12 atoms): 19 s on 16 vCPUs (AMD EPYC)."]}